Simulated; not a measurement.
{"formula": "SrAu2O2", "space_group": "I4_1/amd", "property": "effective masses", "method": {"name": "r²SCAN without spin–orbit coupling or phonons, as the bare bands' conductivity masses, averaged over each edge's carriers at 300 K", "program": "The DFT code and BoltzTraP2 26.3.1", "known_error": "In our tests against HSE06 with spin–orbit coupling, r²SCAN's mean masses were 8% off for the electrons of 12 semiconductors and 13% off for the holes of nine, which were mostly too light."}, "notes": ["A carrier's mass is the harmonic mean over directions.", "The distance to the next band is the least at one k-point, among the states within 0.1 eV of the edge.", "Spin–orbit coupling on its heavy atoms can change the masses markedly.", "The remaining notes are on the crystal's structure and ground state.", "In our tests on compounds of Rh, Ir, Pd, Pt or Au with oxygen or a halogen, the gap in r²SCAN was typically 30 to 50% narrower than HSE06's, which may itself be too wide.", "With spin–orbit coupling a gap in r²SCAN is usually too narrow, so it needn't be nearer the real one than the gap without."], "values": {"electron_mass_mₑ": 0.24, "electron_masses_by_direction_mₑ": {"in the ab plane": 0.22, "along c": 0.28}, "electron_density_of_states_mass_mₑ": 0.22, "effective_density_of_conduction_states_at_300_K_per_cm3": 2.6e+18, "conduction_bottom_at": "Γ", "distance_to_the_next_conduction_band_eV": 0.17, "hole_mass_mₑ": 1.1, "hole_masses_by_direction_mₑ": {"in the ab plane": 0.81, "along c": 2.6}, "hole_density_of_states_mass_mₑ": 1.8, "effective_density_of_valence_states_at_300_K_per_cm3": 5.9e+19, "valence_top_at": "Γ", "distance_to_the_next_valence_band_eV": 0.0}, "structure": {"origin_choice": 2, "cell": {"a": 5.83, "c": 10.311}, "sites": [["Sr", "4a", 0, 0.75, 0.125], ["Au", "8d", 0, 0, 0.5], ["O", "8e", 0, 0.25, 0.1114]], "relaxed_in": "r²SCAN", "starting_structure": "a guess, made by putting other elements into a known structure and scaling its cell"}, "ground_state": {"method": "r²SCAN", "program": "dft", "energy_above_hull_meV_per_atom": 158, "magnetic_order": "none"}, "notes_on_the_results": {"notes": ["Two bands meet at the valence top, to within 5 meV."]}, "run_times": {"this_property": ["r²SCAN single point with band energies, 2 runs (10 atoms, 75 k-points): 13 s (bands at 38 k-points) and 21 s (bands at 109 k-points) on 4 vCPUs (Intel Xeon).", "r²SCAN single point with band energies, 4 runs (10 atoms, 75 k-points): from 8 s (bands at 248 k-points) to 16 s (bands at 320 k-points) on 16 vCPUs, summing to 46 s.", "BoltzTraP2, band interpolation and Boltzmann transport (10 atoms, 6 bands, 525 irreducible k-points): 16 s on 4 vCPUs (Intel Xeon).", "Together these used 16 vCPU-minutes."]}}